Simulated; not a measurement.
{"formula": "Cs3AgCr2O8", "space_group": "P-3m1", "property": "effective masses", "method": {"name": "r²SCAN without spin–orbit coupling or phonons, as the bare bands' conductivity masses, averaged over each edge's carriers at 300 K", "program": "The DFT code and BoltzTraP2 26.3.1"}, "notes": ["A carrier's mass is the harmonic mean over directions.", "The distance to the next band is the least at one k-point, among the states within 0.1 eV of the edge.", "Values are capped at 50 mₑ. A heavier mass is only rough, and the interpolation's noise can make it far too light.", "The remaining notes are on the crystal's structure and ground state.", "In a chromate or an alkali metal's vanadate, the gap in r²SCAN can be too wide, as four were by 15 to 23% in our tests."], "caution": "Some of these results are doubtful; see the notes after them.", "values": {"electron_mass_mₑ": 7.2, "electron_masses_by_direction_mₑ": {"in the ab plane": 8.8, "along c": 5.3}, "electron_density_of_states_mass_mₑ": 11, "effective_density_of_conduction_states_at_300_K_per_cm3": 9.3e+20, "conduction_bottom_at": "K", "distance_to_the_next_conduction_band_eV": 0.02, "hole_mass_mₑ": 17, "hole_masses_by_direction_mₑ": {"in the ab plane": 11, "along c": "over 50"}, "hole_density_of_states_mass_mₑ": 24, "effective_density_of_valence_states_at_300_K_per_cm3": 3e+21, "valence_top_at": "A", "distance_to_the_next_valence_band_eV": 0.0}, "structure": {"cell": {"a": 6.144, "c": 8.115}, "sites": [["Cs", "1a", 0, 0, 0], ["Cs", "2d", "1/3", "2/3", 0.3255], ["Ag", "1b", 0, 0, 0.5], ["Cr", "2d", "1/3", "2/3", 0.7571], ["O", "2d", "1/3", "2/3", 0.9569], ["O", "6i", 0.187, 0.813, 0.6876]], "relaxed_in": "r²SCAN", "starting_structure": "a guess, made by putting other elements into a known structure and scaling its cell"}, "ground_state": {"method": "r²SCAN", "program": "dft", "energy_above_hull_meV_per_atom": 9, "magnetic_order": "none"}, "notes_on_the_results": {"notes": ["Holes, whose edge lies at A: 11.3 mₑ in the ab plane and 330 along c, with a harmonic mean of 16.7. Their density-of-states mass, with all bands and valleys, is 24.4 mₑ. Two bands meet at the edge, to within 5 meV.", "HSE06 puts the valence top at L, so the holes' masses may differ from these."], "on_the_method": {"known_error": "We have no test on bands as narrow as its electrons' and holes', whose masses depend strongly on the functional, and whose real carriers often hop as small polarons."}}, "run_times": {"this_property": ["r²SCAN single point with band energies, 3 runs (14 atoms, 36 k-points): from 5 s (bands at 1 k-point) to 9 s (bands at 5 k-points) on 4 vCPUs (Intel Xeon), summing to 23 s.", "r²SCAN single point with band energies, 3 runs (14 atoms, 36 k-points): from 22 s (bands at 193 k-points) to 98 s (bands at 320 k-points) on 16 vCPUs (Intel Xeon), summing to 2.4 min.", "BoltzTraP2, band interpolation and Boltzmann transport (14 atoms, 9 bands, 189 irreducible k-points): 7 s on 4 vCPUs (AMD EPYC).", "Together these used 40 vCPU-minutes."]}}